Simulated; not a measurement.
{"material": "Pm-3m RuAl(111) on P-3m1 Ge₂As₂Te₅(0001)", "family": "metals on semiconductors and insulators", "design": {"substrate": "Ge2As2Te5", "film": "RuAl", "fit": 1}, "method": "One abrupt interface between two stoichiometric slabs in vacuum, at 0 K, with the film strained to the substrate. Indices are on the axes of each space group's standard setting. Each crystal was relaxed beforehand in r²SCAN+rVV10 in VASP. The learned potential PET-MAD ranked its faces and endings, and with D3 chose the arrangement, and but for magnetic metals and some other magnets set the film's thinning and inner displacements and each slab's far face, which DFT holds as they are. r²SCAN+rVV10 in our DFT code (PAW, 480 eV, dipole correction) relaxed up to 6 Å on each side of the interface, and the same atoms of each slab alone, for up to three pairs of endings. The values are those of the pair with the highest work of separation less the cost of its two cuts, which is the potential's less what the bare slabs gain in DFT. Band edges are those of the unstrained bulk crystals in HSE06, plus any spin–orbit shift from r²SCAN in VASP, lined up by the atoms' potentials in each slab's middle, and followed to the interface along any field there.", "check_against_measurements": {"summary": "The barriers were compared with published measurements on 249 pairs, whatever face was measured and with a pair's two barriers related by its measured gap, and were 0.45 eV off for electrons and 0.53 for holes (root mean square), with the largest misses on wide gaps. Their differences between two substrates under one metal beat predicting none, though for electrons only narrowly without the gaps of over 5 eV, but those between two metals on one substrate didn't: they were 0.44 eV off against 0.38, though 70% of those measured at 0.2 eV or more had the right sign. The works were compared with those of 62 pairs, mostly from liquid drops on ceramics or glass and then raised by 28% (the median by which the solid metals' calculated surface energies exceed their liquids' measured surface tensions), and were 0.76 J/m² too high on average, most of all on nitrides, SiC and diamond, and their differences were worse than predicting none (1.04 against 0.54 J/m²). The dipole is unchecked. Where two metals' barriers were calculated to differ by 0.65 eV or more, the measured difference was typically a third of that, so a ranking of metals is the calculation's, and may not hold in real contacts. The 25 electron barriers that were calculated at 0.6 eV or less, with 1.5 eV or more for holes, were 0.5 eV too low on average. About a fifth of the library was added after this comparison: most of its magnets, ordered alloys and semimetals, every crystal of over 24 atoms, and those with Pr, Nd or a noble gas. Eleven electron barriers with those metals, seven of them Cr's, were then 0.77 eV off, or 0.43 without Cr on BN, which was 2.2 eV too low. Three more were stopped unfinished.", "properties": {"electron barrier": {"bar": "missed, with an error in a change of substrate of 0.63 eV, against a bar of 0.40 and 1.31 for predicting no change", "least_change_taken_as_resolved": "0.65 eV"}, "hole barrier": {"bar": "missed, with an error in a change of substrate of 0.80 eV, against a bar of 0.40 and 1.71 for predicting no change", "least_change_taken_as_resolved": "0.8 eV"}}, "failed": {"a barrier's change between two metals on one substrate": "an error of 0.44 eV, against a bar of 0.40 and 0.38 for predicting no change", "work of separation": "an error in a change of 1.04 J/m², against a bar of 0.45 and 0.54 for predicting no change"}}, "known_limit": "Against measurements of liquid metals on crystals with a gap, this method's works of separation did worse than predicting no change. They are those of ideal, clean faces, and can be many times the measured ones, above all on diamond, SiC and nitrides.", "warnings": ["Spin–orbit coupling may close or invert Ge₂As₂Te₅'s gap, which these edges don't allow for, so they may be out by a few tenths of an eV.", "Nothing tests how far the two crystals would react in time, or whether this interface could be grown. Other faces, endings or oxygen contents can give very different values."], "caution": "Some of these results are doubtful; see the notes after them.", "substrate": {"formula": "Ge2As2Te5", "space_group": "P-3m1", "lattice_lengths_A": [4.111, 4.111, 16.885], "face": "(0001)", "cells_in_the_ending": 1, "outer_planes_before_relaxing": "Te, As at 1.5 Å", "on_the_relaxed_bare_face": "each element's outermost atom lies at a depth of 0.0 Å for Te, 1.5 Å for As and 5.1 Å for Ge", "hse06_gap_eV": 0.45, "r2scan_rvv10_gap_without_spin_orbit_coupling_eV": 0.33, "spin_orbit_coupling_included": true, "bare_ionisation_energy_eV": 4.76, "bare_electron_affinity_eV": 4.3}, "film": {"formula": "RuAl", "space_group": "Pm-3m", "lattice_lengths_A": [2.979, 2.979, 2.979], "face": "(111)", "cells_in_the_ending": 1, "outer_planes_before_relaxing": "Ru, Al at 0.9 Å, Ru at 1.7 Å, Al at 2.6 Å", "on_the_relaxed_bare_face": "each element's outermost atom lies at a depth of 0.0 Å for Ru and 0.8 Å for Al", "note": "The lattice lengths are the unstrained crystal's, and the bare levels the strained film's.", "bare_work_function_eV": 4.35}, "fit": "1 cell of RuAl(111) on 1 of Ge₂As₂Te₅(0001), with [1-10] along [11-20], in 14.6 Å² and 32 atoms; the film is strained by −2.4% and −2.4% in the plane and +2.0% along its normal", "values": {"electron_barrier_eV": 0.13, "hole_barrier_eV": 0.33, "work_of_separation_J_per_m2": 2.93, "shortest_distance_across_A": 2.58, "interface_dipole_eV": -0.08}, "standard_errors": {"electron_barrier_eV": 0.2, "hole_barrier_eV": 0.2, "interface_dipole_eV": 0.2}, "definitions": {"electron_barrier_eV": "The substrate's conduction edge less the Fermi level.", "hole_barrier_eV": "The Fermi level less the substrate's valence edge.", "work_of_separation_J_per_m2": "The energy to part the interface into two relaxed slabs, with the film still strained.", "shortest_distance_across_A": "The shortest distance between an atom of the substrate and one of the film.", "interface_dipole_eV": "How far joining raises the film's levels against the substrate's, from where a common vacuum level puts them.", "standard_errors": "Rough allowances for tied endings, a field in a slab, charge in r²SCAN's bands or a semimetal's gap on the k-mesh. They aren't statistical, and leave out the method's own error."}, "search": ["the learned potential PET-MAD, with D3's dispersion, relaxed 32 placings of 2 pairs of endings, and has a work of separation of 3.09 J/m² for this one", "Ge₂As₂Te₅ ends, before relaxing and in one cell of its face, in Te, As at 1.5 Å", "RuAl ends, before relaxing and in one cell of its face, in Ru, Al at 0.9 Å, Ru at 1.7 Å, Al at 2.6 Å"], "other_endings": ["in the same DFT with RuAl ending in Al, Ru at 0.9 Å, Al at 1.7 Å, Ru at 2.6 Å, which ranks 0.98 J/m² behind: electron barrier 0.04 eV, hole barrier 0.41 eV, dipole +0.32 eV and work of separation 1.96 J/m², with a bare work function of 4.67 eV for RuAl and Ru–Te nearest across (its joined cell's furthest atom, of Ru, moved 0.15 Å; less sure, for charge in r²SCAN's own bands)"], "bonding": "shortest distance across 2.58 Å (Ru–Te, the film's atom first); contacts within 1.17 times their covalent radii and 0.7 Å of both atoms' shortest: Ru–Te 27.3 per nm² at 2.58–2.81 Å, Ru–As 6.8 per nm² at 2.71 Å", "structure": {"cell_A": [[4.111, 0.0, 0.0], [-2.056, 3.56, 0.0], [0.0, 0.0, 57.6]], "symbols": "Te As Te Ge Te Ge Te As Te Te As Te Ge Te Ge Te As Te Al Ru Al Ru Al Ru Al Ru Al Ru Al Ru Al Ru", "substrate_atoms": 18, "positions_from_the_learned_potential_A": [[2.06, 1.19, 7.27], [0.0, 0.0, 8.83], [0.0, 2.37, 10.66], [2.06, 1.19, 12.36], [0.0, 0.0, 14.13], [-0.0, 2.37, 15.9], [2.06, 1.19, 17.61], [0.0, 0.0, 19.47], [-0.0, 2.37, 21.01], [2.06, 1.19, 24.14], [0.0, 0.0, 25.68], [-0.0, 2.37, 27.54], [2.06, 1.19, 29.24], [0.0, 0.0, 31.02], [-0.0, 2.37, 32.79], [2.05, 1.19, 34.49], [2.05, 3.55, 36.22], [-0.04, 2.39, 37.97], [2.01, 1.2, 50.33], [4.07, 0.01, 49.59], [-0.05, 2.39, 48.64], [2.01, 1.2, 47.8], [4.07, 0.01, 46.93], [-0.05, 2.39, 46.06], [2.01, 1.2, 45.19], [4.07, 0.01, 44.32], [-0.04, 2.39, 43.43], [2.01, 1.2, 42.58], [4.07, 0.02, 41.72], [-0.04, 2.39, 40.75], [2.01, 1.2, 40.08], [4.07, 0.01, 38.98]], "relaxed_positions_A": [[2.06, 1.19, 7.27], [0.0, 0.0, 8.83], [0.0, 2.37, 10.66], [2.06, 1.19, 12.36], [0.0, 0.0, 14.13], [0.0, 2.37, 15.9], [2.06, 1.19, 17.61], [0.0, 0.0, 19.47], [0.0, 2.37, 21.01], [2.06, 1.19, 24.14], [0.0, 0.0, 25.68], [0.0, 2.37, 27.54], [2.06, 1.19, 29.24], [0.0, 0.0, 31.02], [0.0, 2.37, 32.79], [2.05, 1.19, 34.47], [2.05, 3.56, 36.31], [-0.03, 2.39, 38.01], [2.02, 1.2, 50.42], [4.08, 0.01, 49.68], [-0.03, 2.38, 48.73], [2.02, 1.2, 47.89], [4.08, 0.01, 47.02], [-0.03, 2.39, 46.14], [2.02, 1.2, 45.28], [4.08, 0.01, 44.38], [-0.03, 2.38, 43.5], [2.03, 1.2, 42.66], [4.08, 0.01, 41.78], [-0.03, 2.38, 40.82], [2.02, 1.2, 40.16], [4.08, 0.01, 39.02]], "largest_force_eV_per_A": 0.058}, "notes_on_the_results": {"warnings": ["The Fermi level has reached r²SCAN's own conduction band, whose carriers hold it back, so the barriers are less sure. The edges are read just behind the relaxed atoms."]}, "run_times": ["structure search with the learned potential PET-MAD and D3 (32 atoms): 83 s on 16 vCPUs (AMD EPYC).", "r²SCAN+rVV10 potentials and edges of a bulk crystal in our DFT code (9 atoms): 10 s on 16 vCPUs (Intel Xeon).", "HSE06 band edges of a bulk crystal in our DFT code (9 atoms): 16 s on 16 vCPUs (Intel Xeon).", "r²SCAN+rVV10 relaxation of a slab in our DFT code, 5 runs (14 to 32 atoms): 40 to 164 s each on 16 vCPUs (Intel Xeon).", "r²SCAN+rVV10 single point of a slab in our DFT code, 5 runs (14 to 32 atoms): 9 to 97 s each on 16 vCPUs (AMD EPYC, Intel Xeon)."]}